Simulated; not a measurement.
{"property": "how strain changes a point defect's energies", "host": "zircon-type HfSiO4", "formula": "HfSiO4", "defect": "Al on a site of Si paired with a vacancy of O", "symbol": "Al_Si–v_O", "method": "Plane-wave PAW DFT, in a supercell of 180 sites with one k-point away from Γ, Gaussian smearing of 0.01 eV and no symmetry, at 0 K and without vibrations, dispersion or spin–orbit coupling. Each charge starts from its own lowest site, structure and spin, which a search of many sites, rebonded shapes and random moves had found in r²SCAN and HSE06, without strain and with an older build. HSE06 relaxed the atoms to 0.005 eV/Å without strain, and to 0.01 at each strain of the series. DD-r²SCAN and r²SCAN each moved the atoms again, without strain. Each method has its own lattice and elastic constants, and its cutoff's middle is 510 eV in HSE06, 570 eV in DD-r²SCAN and 570 eV in r²SCAN. DD-r²SCAN is a dielectric-dependent global hybrid on r²SCAN, whose 26.9% of exact exchange is the inverse of r²SCAN's optical permittivity. Each relaxed cell was searched for lower electronic states, with an open shell's net spin held. A strained one starts from the unstrained structure and magnetic order, so another form may come lower under strain. Dipoles come from the stress less the perfect supercell's, averaged over the defect's own symmetry. Charged formation energies have Kumagai and Oba's correction, with r²SCAN's static permittivity and its slope in the strain. Their dipoles take the band edge's own slope, in place of the program's estimated offset.", "known_error": "Against measurements, and as a share of their mean size, HSE06 missed the volumes of 12 dopants in Si, Ge, GaAs and diamond by 20% on average, the pressure shifts of 16 levels in Si, Ge, GaAs and InP by 19%, and the traceless dipoles of 6 defects in Si and diamond by 26%, with every clear sign right. Most of those levels' shifts are largely the band's own. No other host was checked, and so no oxide or nitride.", "definitions": "Strain and stress are positive in tension. The conventional cell's a lies along x and its b in the plane of x and y, and tensors are listed as xx, yy, zz, yz, xz and xy. The elastic dipole is minus the formation energy's slope in the strain, with the atoms' chemical potentials fixed. The relaxation volume is that energy's slope in the pressure, where 1 Å³ is 6.24 meV/GPa. It's the crystal's change of volume at a fixed number of sites. An atom's listed neighbours are only its nearest, and may leave out bonds that are over about a tenth longer. So these volumes and the series leave out the new site that a vacancy's atom may take elsewhere, which its formation volume and enthalpy would include. A charged defect's values depend on where its electrons go, and have the Fermi level tied to the valence band's top unless they name the conduction band. Where a strain splits either edge, dipoles and slopes take its mean, while the series takes the highest valence state and the lowest conduction one. Under biaxial strain the crystal is a film on the named plane with a free face, and under uniaxial stress a bar along the named direction with free sides, both by linear elasticity. Slopes are for the printed orientation under each equivalent plane or direction. The series takes at each sign the one that lowers the energy most, as if the defect could turn. Each charge is oriented and turned by itself, so the difference of two charges' printed slopes needn't be a level's. The values hold only for the printed form and its copies under the host's symmetry. Any form on an unlike site or along an unlike bond wasn't strained, though it can lie close in energy and have slopes of the other sign.", "notes": ["At the charge -1: In the search this pair lay above its separated parts at every Fermi level, so it isn't bound, and would last only while they can't move.", "By the search it can also take the charge -3, -2 and +2, at which it wasn't strained.", "All the methods share a supercell and k-point that needn't have the host's symmetry. Where an unpaired electron has nearly equal orbitals to choose from, that can pick one or turn the dipole."], "host_crystal": {"space_group": "I4_1/amd", "a_b_c_Å": {"HSE06": [6.591, 6.591, 5.958], "DD-r²SCAN": [6.552, 6.552, 5.937], "r²SCAN": [6.581, 6.581, 5.971]}, "volume_per_atom_Å3": {"HSE06": 10.78, "DD-r²SCAN": 10.62, "r²SCAN": 10.78}, "bulk_modulus_GPa": {"HSE06": 231, "DD-r²SCAN": 248, "r²SCAN": 235}, "elastic_constants_in_HSE06_GPa": {"C11": 438, "C12": 66, "C13": 155, "C33": 507, "C44": 116, "C66": 53}, "band_gap_eV": {"HSE06": 7.24, "DD-r²SCAN": 8.67, "r²SCAN": 5.99}, "gap_under_pressure_meV_per_GPa": {"HSE06": 24.6, "DD-r²SCAN": 24.3, "r²SCAN": 24.8}, "dipole_to_add_per_unit_charge_for_the_conduction_band_in_HSE06_eV": [5.8, 5.8, 5.3, 0.0, 0.0, 0.0]}, "states": [{"charge": 1, "net_spin_μB": 0, "structure_in_HSE06": {"point_group_within_0.1_Å": "m", "in_words": "One Al has 3 O at 1.70 to 1.71 Å and 1 O at 1.99 Å, and lies 0.92 Å from a site of Si, which in the perfect crystal has 4 neighbours at a mean 1.62 Å. A site of O, which in the perfect crystal has 3 neighbours at a mean 2.00 Å, is empty, with 2 Hf at 2.31 to 2.41 Å and 1 Al at 2.53 Å from its middle. The host's other largest moves are O by 0.49 Å.", "nearest_atoms_Å": ["Al 0.00 -1.01 -0.76", "O 0.00 -1.44 0.89", "O -1.27 -0.09 -1.45", "O 1.27 -0.09 -1.44", "O 0.00 -2.10 -2.43", "Hf 0.00 3.28 1.16", "Hf 0.00 -0.36 2.75"]}, "Bader_charges_and_volumes_in_HSE06": "Al +2.56 e and 3.6 Å³; the perfect host's Hf +2.85 e and 9.4 Å³; the perfect host's O -1.54 e and 13.1 Å³; the perfect host's Si +3.30 e and 2.8 Å³", "elastic_dipole_eV": {"HSE06": [-2.5, 11.2, 6.5, -4.7, 0.0, 0.0], "DD-r²SCAN": [-2.5, 11.5, 6.3, -5.2, 0.0, 0.0], "r²SCAN": [-2.3, 10.7, 5.8, -4.8, 0.0, 0.0]}, "relaxation_volume_Å3": {"HSE06": 3.3, "DD-r²SCAN": 3.2, "r²SCAN": 3.1}, "relaxation_volume_with_the_Fermi_level_at_the_conduction_band_Å3": {"HSE06": 7.3, "DD-r²SCAN": 7.1, "r²SCAN": 7.1}, "slopes_of_the_formation_energy": {"meV_per_%_of_biaxial_strain": {"(0 0 1)": {"HSE06": -48, "DD-r²SCAN": -52, "r²SCAN": -48}}, "meV_per_%_of_strain_under_uniaxial_stress": {"[1 0 0]": {"HSE06": 49, "DD-r²SCAN": 49, "r²SCAN": 45}, "[0 1 0]": {"HSE06": -95, "DD-r²SCAN": -98, "r²SCAN": -90}}}}, {"charge": 0, "net_spin_μB": 1, "structure_in_HSE06": {"point_group_within_0.04_Å": "m", "in_words": "One Al has 3 O at 1.72 Å, and lies on a site of Si, which in the perfect crystal has 4 neighbours at a mean 1.62 Å. A site of O, which in the perfect crystal has 3 neighbours at a mean 2.00 Å, is empty, with 1 Al at 1.57 Å, 1 Hf at 2.20 Å and 1 Hf at 2.37 Å from its middle. The largest moments, in μB, are 0.33 on Al, 0.21 on Hf and 0.15 on Hf.", "nearest_atoms_Å": ["Al 0.00 -0.58 -0.53", "O 0.00 -1.80 0.68", "O -1.26 -0.59 -1.70", "O 1.26 -0.59 -1.70", "Hf 0.00 2.74 0.94", "Hf 0.00 -0.72 2.51"]}, "Bader_charges_and_volumes_in_HSE06": "Al +2.00 e and 9.9 Å³", "elastic_dipole_eV": {"HSE06": [0.7, 2.0, 5.6, -3.1, 0.0, 0.0], "DD-r²SCAN": [0.9, 1.8, 5.7, -3.4, 0.0, 0.0], "r²SCAN": [0.8, 1.6, 5.1, -3.2, 0.0, 0.0]}, "relaxation_volume_Å3": {"HSE06": 1.6, "DD-r²SCAN": 1.5, "r²SCAN": 1.4}, "slopes_of_the_formation_energy": {"meV_per_%_of_biaxial_strain": {"(0 0 1)": {"HSE06": 7, "DD-r²SCAN": 8, "r²SCAN": 7}}, "meV_per_%_of_strain_under_uniaxial_stress": {"[1 0 0]": {"HSE06": 10, "DD-r²SCAN": 9, "r²SCAN": 8}, "[0 1 0]": {"HSE06": -4, "DD-r²SCAN": -1, "r²SCAN": -1}}}}, {"charge": -1, "net_spin_μB": 0, "structure_in_HSE06": {"point_group_within_0.1_Å": "m", "in_words": "One Al has 3 O at 1.78 Å, and lies 0.29 Å from a site of Si, which in the perfect crystal has 4 neighbours at a mean 1.62 Å. A site of O, which in the perfect crystal has 3 neighbours at a mean 2.00 Å, is empty, with 1 Al at 1.34 Å, 1 Hf at 2.07 Å and 1 Hf at 2.27 Å from its middle.", "nearest_atoms_Å": ["Al 0.00 -0.48 -0.47", "O 0.00 -1.92 0.57", "O -1.24 -0.67 -1.73", "O 1.24 -0.67 -1.73", "Hf 0.00 2.50 0.89", "Hf 0.00 -0.77 2.37"]}, "Bader_charges_and_volumes_in_HSE06": "Al +1.50 e and 11.7 Å³", "elastic_dipole_eV": {"HSE06": [1.5, -0.9, 4.7, -2.8, 0.0, 0.0], "DD-r²SCAN": [1.8, -1.2, 4.8, -3.0, 0.0, 0.0], "r²SCAN": [1.6, -1.0, 4.4, -2.9, 0.0, 0.0]}, "relaxation_volume_Å3": {"HSE06": 0.9, "DD-r²SCAN": 0.9, "r²SCAN": 0.8}, "relaxation_volume_with_the_Fermi_level_at_the_conduction_band_Å3": {"HSE06": -3.1, "DD-r²SCAN": -3.0, "r²SCAN": -3.1}, "slopes_of_the_formation_energy": {"meV_per_%_of_biaxial_strain": {"(0 0 1)": {"HSE06": 23, "DD-r²SCAN": 23, "r²SCAN": 21}}, "meV_per_%_of_strain_under_uniaxial_stress": {"[1 0 0]": {"HSE06": -2, "DD-r²SCAN": -4, "r²SCAN": -4}, "[0 1 0]": {"HSE06": 24, "DD-r²SCAN": 26, "r²SCAN": 24}}}}], "levels": [{"transition": "(+1/0)", "above_the_valence_band_eV": {"HSE06": 3.96, "DD-r²SCAN": 4.62, "r²SCAN": 3.0}, "growth_of_its_distance_from_the_valence_band_meV_per_GPa": {"HSE06": -11, "DD-r²SCAN": -10, "r²SCAN": -10}, "growth_of_its_distance_from_the_conduction_band_meV_per_GPa": {"HSE06": 36, "DD-r²SCAN": 35, "r²SCAN": 35}}, {"transition": "(0/-1)", "above_the_valence_band_eV": {"HSE06": 4.16, "DD-r²SCAN": 5.02, "r²SCAN": 3.36}, "growth_of_its_distance_from_the_valence_band_meV_per_GPa": {"HSE06": -4, "DD-r²SCAN": -4, "r²SCAN": -4}, "growth_of_its_distance_from_the_conduction_band_meV_per_GPa": {"HSE06": 29, "DD-r²SCAN": 28, "r²SCAN": 29}}], "agreement_of_the_methods": "Each of the defect's volumes and slopes has 3 methods. Of the 15 that aren't close to zero, they agree on every sign, and their range is a median 8% of the largest size. They agree on the order of the charges' volumes.", "series_in_HSE06": {"hydrostatic_pressure": {"volume_change_%": [-1.5, 0.0, 1.5], "pressure_GPa": [3.61, 0.0, -3.33], "band_gap_eV": [7.323, 7.238, 7.152], "charge_+1": {"change_in_formation_energy_meV": [67, 0, -78], "the_same_at_the_conduction_band_meV": [152, 0, -164], "mean_distance_from_Al_to_its_3_nearest_O_Å": [1.703, 1.709, 1.715], "mean_distance_from_an_empty_site_of_O_to_its_neighbours_Å": [2.396, 2.414, 2.433]}, "charge_0": {"change_in_formation_energy_meV": [28, 0, -40], "mean_distance_from_Al_to_its_3_nearest_O_Å": [1.711, 1.716, 1.721], "mean_distance_from_an_empty_site_of_O_to_its_neighbours_Å": [2.026, 2.049, 2.073]}, "charge_-1": {"change_in_formation_energy_meV": [12, 0, -26], "mean_distance_from_Al_to_its_3_nearest_O_Å": [1.773, 1.78, 1.787], "mean_distance_from_an_empty_site_of_O_to_its_neighbours_Å": [1.875, 1.893, 1.911]}, "(+1/0)_above_the_valence_band_eV": [3.919, 3.958, 3.996], "(0/-1)_above_the_valence_band_eV": [4.146, 4.162, 4.176]}, "biaxial_strain_on_(0 0 1)": {"strain_%": [-2.0, -1.0, 0.0, 1.0, 2.0], "stress_GPa": [-9.11, -4.33, 0.0, 3.88, 7.31], "volume_change_per_unit_strain": 1.39, "band_gap_eV": [7.374, 7.32, 7.238, 7.15, 7.062], "rise_of_the_valence_top_beyond_its_mean_slope_meV": [-2, 1, 0, 5, 11], "charge_+1": {"change_in_formation_energy_meV": [64, 43, 0, -48, -104], "the_same_at_the_conduction_band_meV": [199, 124, 0, -137, -280], "mean_distance_from_Al_to_its_3_nearest_O_Å": [1.702, 1.705, 1.709, 1.712, 1.716], "mean_distance_from_an_empty_site_of_O_to_its_neighbours_Å": [2.378, 2.396, 2.414, 2.433, 2.452]}, "charge_0": {"change_in_formation_energy_meV": [-45, -14, 0, 0, -12], "mean_distance_from_Al_to_its_3_nearest_O_Å": [1.71, 1.713, 1.716, 1.719, 1.721], "mean_distance_from_an_empty_site_of_O_to_its_neighbours_Å": [2.011, 2.03, 2.049, 2.069, 2.088]}, "charge_-1": {"change_in_formation_energy_meV": [-75, -32, 0, 11, 8], "mean_distance_from_Al_to_its_3_nearest_O_Å": [1.772, 1.776, 1.78, 1.783, 1.786], "mean_distance_from_an_empty_site_of_O_to_its_neighbours_Å": [1.864, 1.879, 1.893, 1.908, 1.923]}, "(+1/0)_above_the_valence_band_eV": [3.849, 3.901, 3.958, 4.006, 4.05], "(0/-1)_above_the_valence_band_eV": [4.133, 4.145, 4.162, 4.174, 4.183]}, "uniaxial_stress_along_[1 0 0]_unless_another_is_named": {"strain_%": [-1.0, 0.0, 1.0], "stress_GPa": [-4.05, 0.0, 3.74], "volume_change_per_unit_strain": 0.66, "band_gap_eV": [7.277, 7.238, 7.197], "charge_+1": {"direction": ["[1 0 0]", null, "[0 1 0]"], "change_in_formation_energy_meV": [-53, 0, -103], "the_same_at_the_conduction_band_meV": [-14, 0, -144], "mean_distance_from_Al_to_its_3_nearest_O_Å": [1.708, 1.709, 1.711], "mean_distance_from_an_empty_site_of_O_to_its_neighbours_Å": [2.42, 2.414, 2.438]}, "charge_0": {"direction": ["[1 0 0]", null, "[0 1 0]"], "change_in_formation_energy_meV": [-11, 0, -10], "mean_distance_from_Al_to_its_3_nearest_O_Å": [1.714, 1.716, 1.717], "mean_distance_from_an_empty_site_of_O_to_its_neighbours_Å": [2.052, 2.049, 2.07]}, "charge_-1": {"direction": ["[0 1 0]", null, "[1 0 0]"], "change_in_formation_energy_meV": [-29, 0, -6], "mean_distance_from_Al_to_its_3_nearest_O_Å": [1.778, 1.78, 1.782], "mean_distance_from_an_empty_site_of_O_to_its_neighbours_Å": [1.879, 1.893, 1.892]}, "(+1/0)_above_the_valence_band_eV": [3.999, 3.958, 4.05], "(0/-1)_above_the_valence_band_eV": [4.145, 4.162, 4.167]}}, "run_times": ["HSE06 relaxation and search for lower states of the perfect supercell, in the DFT code (180 atoms): 38 s on one H200.", "HSE06 relaxation and search for lower states, in the DFT code, 3 runs (179 atoms): 43 to 49 s each on one H100.", "HSE06 relaxations and searches for lower states under strain of the perfect supercell, in the DFT code, 4 runs (180 atoms): 69 to 143 s each on one H200.", "HSE06 relaxations and searches for lower states under strain, in the DFT code, 3 runs (179 atoms): 276 to 359 s each on one H100.", "DD-r²SCAN relaxation and search for lower states of the perfect supercell, in the DFT code (180 atoms): 55 s on one H200.", "DD-r²SCAN relaxation and search for lower states, in the DFT code, 3 runs (179 atoms): 52 to 88 s each on one H100.", "r²SCAN relaxation and search for lower states of the perfect supercell, in the DFT code (180 atoms): 201 s on 16 vCPUs (AMD EPYC).", "r²SCAN relaxation and search for lower states, in the DFT code, 3 runs (179 atoms): 297 to 495 s each on 16 vCPUs (AMD EPYC 9755, Intel Xeon 6975P-C)."]}